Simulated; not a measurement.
{"reaction": "Cu(P(CH3)3)Cp + HCl → Cu(P(CH3)3)Cl + CpH", "what": "Protolysis in the gas: the Cl of HCl takes the place of Cp on Cu, and that leaves with its H.", "abbreviations": {"CpH": "cyclopentadiene, C5H6", "Cp": "cyclopentadienyl, C5H5"}, "about": "One reaction of two uncharged molecules in the gas. The first is a precursor for atomic layer or chemical vapour deposition, a fragment of one or the product of its earlier exchanges, and the other a co-reactant, etchant, by-product or radical that it may meet. Such reactions run where doses overlap, and are only analogues of those on a surface. The reaction was listed by rule, so the same pair may react faster in another way, and its molecules may never have been made. Each is taken as a monomer, though some, such as BH3 and many of Al's, dimerise. Formulas show which atoms are joined, and no multiple bonds.", "method": {"program": "PySCF 2.15.1, in Gaussian basis sets with density fitting. Elements beyond Kr have scalar-relativistic core potentials, and lighter ones no relativity.", "search": "The learned potential OrbMol-v2 searched each molecule's shapes, conformers and spins. It sought the path from random guesses with the bonds half made, and by drawing the free molecules together, and followed each saddle down on both sides. Isomers of one complex are taken to interconvert freely.", "structures": "The lowest few forms of each molecule and the lowest path's saddles were relaxed in ωB97X-D3(BJ), in def2-TZVP with def2-SVP on C and H. So were that path's intermediates, and the reactants' complex and the deepest one where the potential binds them by over 34 kJ/mol, in one whole spin. That functional also gave the harmonic vibrations (by finite differences), the dipoles, the Mayer bond orders and the Hirshfeld charges, whose free atoms are spherical, spin-restricted Hartree–Fock ones.", "energies": "Single points on those structures in def2-TZVPD, with no counterpoise correction. ωB97M-V is the main method, and each molecule has the spin that is lowest in it. Open shells are unrestricted, and so is a singlet saddle, pair's complex or molecule with a partly filled d shell, where ωB97X-D3(BJ) finds that lower. Those states were tested for stability only in that functional, from which the others start. The d⁰ molecules of Cr, Ru and Os were tested too, unless a doubt says otherwise, but are taken as open shells only where all four functionals prefer that by 8 kJ/mol or more, since exact exchange favours it. Other singlet molecules are restricted and untested. r²SCAN has no exact exchange, and usually puts barriers too low. Spin–orbit coupling is left out, but for the levels of free O, OH and halogen atoms, which are from separate first-order PBE0 runs in our DFT code.", "thermal_terms": "Ideal gases at 1 bar, of rigid rotors with unscaled harmonic vibrations, each in one conformer. The entropy of modes under about 100 cm⁻¹ is damped by Grimme's formula. All the methods share these terms.", "rates": "Transition-state theory from the free reactants over each saddle, with Eckart's tunnelling. That is in series with their meeting, as hard spheres 5 Å across, and with the products' parting, by detailed balance with such a meeting (or for a single product, with its falling apart at kT/h). They're forward rates, in the limit of high pressure, with any complex in a steady state. An error of 10 kJ/mol changes one eightfold at 300 °C. The shared entropies' error can be tenfold too, and isn't in the spread."}, "known_errors": ["Against measurements on small molecules, ωB97M-V missed three of our five marks. Its reaction enthalpies are off by 7 kJ/mol on average (8%) in 27 cases with no transition metal, which passed, and by 20 (24%) in 14 with one, which missed. Its 16 rates of abstraction are off threefold on average, which passed. Its 12 other rates are off twentyfold, and their changes between like cases by 106%, which missed. The worst are its only two of transition metals: Ti(NMe2)4 with NH3 is ten million times too slow, for no known reason, and Fe(CO)4 with H2, which changes spin, 20,000 times too fast. Its 20 activation energies are off by 7 kJ/mol (42%), which missed. In that order CCSD(T), which lacks that Ti case, is off by 6%, 16%, elevenfold, eightfold and 21%. Four more cases have no calculated rate. Nearly all the rates are of silanes and germanes, and none is of Mo, W, Ru, Rh or Ir, nor of an exchange between centres, a silylation, an addition to an oxo or a transfer of O.", "In 47 random cases with a rate, most of them small, a separate search from other random starts gave one over ten times higher in 1 (2%), by 300,000 times, and over ten times lower in 2.", "DFT refines only the potential's lowest saddle for a stage, unless that fails. "], "molecules": {"Cu(P(CH3)3)Cp": {"spin": "singlet", "reacting_bonds": ["Cu–C 2.22 Å, order 0.27; summed over that group's 5 donor atoms, 1.34"], "charges_e": ["Cu +0.28"], "dipole_D": 5.79, "symmetry_number": 1}, "HCl": {"spin": "singlet", "reacting_bonds": ["H–Cl 1.28 Å, order 0.99"], "dipole_D": 1.26, "symmetry_number": 1}, "Cu(P(CH3)3)Cl": {"spin": "singlet", "reacting_bonds": ["Cu–Cl 2.11 Å, order 0.97"], "charges_e": ["Cu +0.21"], "dipole_D": 9.49, "symmetry_number": 3}, "CpH": {"spin": "singlet", "reacting_bonds": ["H–C 1.11 Å, order 0.92"], "dipole_D": 0.49, "symmetry_number": 2}}, "reaction_enthalpy_at_298_K_kJ_mol": {"ωB97M-V": -50.5, "PW6B95-D3(BJ)": -46.0, "PBE0-D3(BJ)": -51.9, "r²SCAN-D4": -41.8, "range": "10.1 kJ/mol, 21% of their mean size", "signs": "agree"}, "of_which_zero_point_kJ_mol": 11.7, "reaction_entropy_at_298_K_J_mol_K": 17.0, "ωB97M-V_reaction_free_energy_at_1_bar_kJ_mol": {"100 °C": -57.2, "200 °C": -59.1, "300 °C": -60.9, "400 °C": -62.5}, "paths": [{"whole_spin": "singlet", "tries": 176, "path": "The lowest found. A lower one may exist.", "stages": [{"saddle_between": "the reactants' complex and the products' complex, by descents in DFT", "imaginary_mode_cm-1": "32i", "enthalpy_over_the_free_reactants_at_298_K_kJ_mol": {"ωB97M-V": 4.2, "PW6B95-D3(BJ)": 1.0, "PBE0-D3(BJ)": -13.3, "r²SCAN-D4": -7.5, "range": "17.5 kJ/mol, of values near zero", "signs": "differ"}, "of_which_zero_point_kJ_mol": 1.0, "entropy_at_298_K_J_mol_K": -151.1, "parting": ["Cu–C 2.15 Å, order 0.38; summed over that group's 5 donor atoms, 0.96", "H–Cl 1.37 Å, order 0.75"], "forming": ["Cu–Cl 2.71 Å, order 0.16", "H–C 1.75 Å, order 0.18"], "charge_on_the_first_reactants_atoms_e": 0.06, "structure_Å": "Cu 0.00 0.00 0.00; C 2.39 -0.18 -2.37; H 2.76 0.16 -3.35; H 2.18 -1.25 -2.40; H 3.17 -0.01 -1.61; P 0.88 0.71 -1.89; C -0.21 0.48 -3.33; H 0.30 0.78 -4.26; H -0.50 -0.57 -3.39; H -1.12 1.08 -3.20; C 1.37 2.46 -2.01; H 2.12 2.68 -1.24; H 0.49 3.10 -1.84; H 1.79 2.69 -3.00; C -0.08 -0.19 2.15; H 0.67 0.53 2.48; C -0.01 -1.59 2.33; H 0.85 -2.14 2.70; C -1.26 -2.14 1.94; H -1.55 -3.19 2.05; C -2.11 -1.08 1.53; H -3.14 -1.18 1.18; C -1.40 0.13 1.64; H -1.82 1.13 1.53; Cl -0.25 -2.51 -0.98; H -0.71 -2.42 0.30"}], "lowest_complexes_found": [{"what": "the products' complex", "enthalpy_over_the_free_reactants_at_298_K_kJ_mol": {"ωB97M-V": -87.7, "PW6B95-D3(BJ)": -81.1, "PBE0-D3(BJ)": -95.6, "r²SCAN-D4": -99.5, "range": "18.4 kJ/mol, 20% of their mean size", "signs": "agree"}, "entropy_at_298_K_J_mol_K": -138.2, "parting": ["Cu–C 2.09 Å, order 0.45; summed over that group's 5 donor atoms, 0.91", "H–Cl 2.95 Å, order 0.02"], "forming": ["Cu–Cl 2.22 Å, order 0.74", "H–C 1.10 Å, order 0.91"], "charge_on_the_first_reactants_atoms_e": 0.42}]}], "rates": {"°C": [100, 200, 300, 400], "log10_rate_constant_cm3_per_molecule_and_s": {"ωB97M-V": [-14.9, -14.7, -14.5, -14.3], "PW6B95-D3(BJ)": [-14.5, -14.3, -14.2, -14.1], "PBE0-D3(BJ)": [-12.5, -12.8, -12.9, -13.0], "r²SCAN-D4": [-13.3, -13.4, -13.4, -13.4], "range": [2.4, 1.9, 1.6, 1.3]}, "ωB97M-V_log10_chance_per_collision": [-5.5, -5.3, -5.2, -5.1], "ωB97M-V_limited_at_300_°C_by": "a saddle", "ωB97M-V_tunnelling_factor_at_the_highest_saddle": [1.0, 1.0, 1.0, 1.0]}, "run_times": ["search over shapes, conformers and spins, with the learned potential OrbMol-v2, 4 runs (2 to 24 atoms): 10 to 81 s each on 4 vCPUs (AMD EPYC).", "ωB97X-D3(BJ) relaxations and vibrations, and single points in four functionals, in PySCF, 2 runs (15 to 24 atoms): 1,026 to 1,854 s each on 8 vCPUs (AMD EPYC, Intel Xeon).", "ωB97X-D3(BJ) relaxations and vibrations, and single points in four functionals, in PySCF, 2 runs (2 to 11 atoms): 8 to 154 s each on 4 vCPUs (AMD EPYC).", "search for a reaction's path, with the learned potential OrbMol-v2, 2 runs (26 atoms): 849 to 1,002 s each on 16 vCPUs (AMD EPYC, Intel Xeon).", "ωB97X-D3(BJ) saddle search and vibrations, and single points in four functionals, in PySCF (26 atoms): 6,220 s on 16 vCPUs (Intel Xeon).", "ωB97X-D3(BJ) relaxation of a complex, its vibrations, and single points in four functionals, in PySCF (26 atoms): 1,914 s on 16 vCPUs (AMD EPYC)."]}